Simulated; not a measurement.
{"material": "Pnma LaCrO₃(110) on C2/c Ta₂O₅(100)", "family": "junctions of semiconductors and insulators", "design": {"substrate": "Ta2O5", "film": "LaCrO3", "fit": 1}, "method": "One abrupt interface between two stoichiometric slabs in vacuum, at 0 K, with the film strained to the substrate. Indices are on the axes of each space group's standard setting. Each crystal was relaxed beforehand in r²SCAN+rVV10 in VASP. The learned potential PET-MAD ranked its faces and endings, and with D3 chose the arrangement, and but for magnetic metals and some other magnets set the film's thinning and inner displacements and each slab's far face, which DFT holds as they are. r²SCAN+rVV10 in our DFT code (PAW, 480 eV, dipole correction) relaxed up to 6 Å on each side of the interface, and the same atoms of each slab alone, for up to three pairs of endings. The values are those of the pair with the highest work of separation less the cost of its two cuts, which is the potential's less what the bare slabs gain in DFT. Band edges are those of the unstrained bulk crystals in HSE06, plus any spin–orbit shift from r²SCAN in VASP, lined up by the atoms' potentials in each slab's middle, and followed to the interface along any field there.", "check_against_measurements": {"summary": "The valence offsets were compared with published measurements on 103 pairs, whatever face was measured, and the conduction offsets on 40, many of them derived from measured gaps. They were 0.91 and 0.93 eV off (root mean square). Half of the valence offsets were within 0.38 eV, but 19 missed by over 1 eV, and the worst by 3.9 eV. Sorted afterwards, those with a face that is said to be made neutral by a partly filled plane, or with a warning of a field, did no better than predicting no change, and those with a gap of over 6 eV were about 1.2 eV off. The work and the dipole are unchecked. About a fifth of the library was added after this comparison: most of its magnets, ordered alloys and semimetals, every crystal of over 24 atoms, and those with Pr, Nd or a noble gas.", "properties": {"valence offset": {"bar": "missed, with a mean error in a change of 0.92 eV, against a bar of 0.35 and 1.76 for predicting no change", "least_change_taken_as_resolved": "0.95 eV"}, "conduction offset": {"bar": "missed, with a mean error in a change of 0.70 eV, against a bar of 0.35 and 1.42 for predicting no change", "least_change_taken_as_resolved": "0.95 eV"}}}, "known_limit": "Our DFT code often warns that a k-mesh, which is shifted off Γ, lacks the crystal's symmetry. For 107 bulk crystals with that warning, the HSE06 gaps were within 0.1 eV of VASP's. Its effect on the slabs is untested.", "warnings": ["HSE06 can miss a magnet's gap by over 1 eV. It makes those of iron(III)'s and chromium(III)'s oxides too wide, and those of manganese(II)'s compounds too narrow.", "This is the B form of Ta₂O₅, which is made under pressure, and not the form of usual films.", "Nothing tests how far the two crystals would react in time, or whether this interface could be grown. Other faces, endings or oxygen contents can give very different values."], "caution": "Some of these results are doubtful; see the notes after them.", "substrate": {"formula": "Ta2O5", "space_group": "C2/c", "lattice_lengths_A": [12.798, 4.838, 5.511], "face": "(100)", "cells_in_the_ending": 1, "outer_planes_before_relaxing": "O₂, Ta₂ at 0.8 Å, O₂ at 1.2 Å, O₂ at 2.5 Å", "on_the_relaxed_bare_face": "each element's outermost atom lies at a depth of 0.0 Å for O and 0.8 Å for Ta", "hse06_gap_eV": 4.69, "r2scan_rvv10_gap_without_spin_orbit_coupling_eV": 3.68, "spin_orbit_coupling_included": true, "bare_ionisation_energy_eV": 8.86, "bare_electron_affinity_eV": 4.17}, "film": {"formula": "LaCrO3", "space_group": "Pnma", "lattice_lengths_A": [5.47, 7.74, 5.513], "face": "(110)", "cells_in_the_ending": 1, "outer_planes_before_relaxing": "LaO, O₂ at 0.3 Å, Cr₂ at 1.4 Å, LaO₃ at 2.4 Å (the cut goes through a plane of LaO₃, and leaves it partly filled, with LaO)", "on_the_relaxed_bare_face": "each element's outermost atom lies at a depth of 0.0 Å for O, 0.0 Å for La and 1.1 Å for Cr", "space_group_note": "The group is that without the spins. The cell was relaxed in a magnetic order of lower symmetry.", "note": "The lattice lengths are the unstrained crystal's, and the bare levels the strained film's.", "hse06_gap_eV": 4.41, "r2scan_rvv10_gap_without_spin_orbit_coupling_eV": 2.45, "spin_orbit_coupling_included": false, "bare_ionisation_energy_eV": 5.74, "bare_electron_affinity_eV": 1.33}, "fit": "1 cell of LaCrO₃(110) on 2 of Ta₂O₅(100), with [001] along [001], in 53.3 Å² and 174 atoms; the film is strained by +2.1% and +0.0% in the plane and −0.5% along its normal", "values": {"valence_offset_eV": 0.79, "conduction_offset_eV": 0.51, "work_of_separation_J_per_m2": 1.83, "shortest_distance_across_A": 1.95, "interface_dipole_eV": -2.33, "alignment": "staggered (type II), with the lower conduction edge in Ta₂O₅ and the higher valence edge in LaCrO₃"}, "standard_errors": {}, "definitions": {"valence_offset_eV": "The film's valence edge less the substrate's.", "conduction_offset_eV": "The film's conduction edge less the substrate's.", "work_of_separation_J_per_m2": "The energy to part the interface into two relaxed slabs, with the film still strained.", "shortest_distance_across_A": "The shortest distance between an atom of the substrate and one of the film.", "interface_dipole_eV": "How far joining raises the film's levels against the substrate's, from where a common vacuum level puts them."}, "search": ["the learned potential PET-MAD, with D3's dispersion, relaxed 48 placings of 3 pairs of endings, and has a work of separation of 1.59 J/m² for this one", "Ta₂O₅ ends, before relaxing and in one cell of its face, in O₂, Ta₂ at 0.8 Å, O₂ at 1.2 Å, O₂ at 2.5 Å", "LaCrO₃ ends, before relaxing and in one cell of its face, in LaO, O₂ at 0.3 Å, Cr₂ at 1.4 Å, LaO₃ at 2.4 Å (the cut goes through a plane of LaO₃, and leaves it partly filled, with LaO)", "the potential has no spin, and was given Ga in place of Cr"], "other_endings": ["in the same DFT with LaCrO₃ ending in LaO₂, O at 0.3 Å, Cr₂ at 1.2 Å, LaO₃ at 2.2 Å (the cut goes through a plane of La₂O₅, and leaves it partly filled, with LaO₂), which ranks 0.17 J/m² behind: valence offset +0.73 eV, conduction offset +0.45 eV, dipole −2.36 eV and work of separation 1.63 J/m², with a bare ionisation energy of 5.77 eV for LaCrO₃ and O–Ta nearest across (its joined cell's furthest atom, of O, moved 0.63 Å; less sure, for states deep in a bare slab's gap)", "in the same DFT with LaCrO₃ ending in LaO₂, O at 0.4 Å, Cr₂ at 1.2 Å, LaO₃ at 2.2 Å (the cut goes through a plane of La₂O₅, and leaves it partly filled, with LaO₂), which ranks 0.31 J/m² behind: valence offset +0.46 eV, conduction offset +0.18 eV, dipole −3.20 eV and work of separation 1.32 J/m², with a bare ionisation energy of 5.20 eV for LaCrO₃ and O–Ta nearest across (its joined cell's furthest atom, of O, moved 1.57 Å; less sure, for states deep in a bare slab's gap and a rearranged joined cell)"], "bonding": "shortest distance across 1.95 Å (Cr–O, the film's atom first); contacts within 1.17 times their covalent radii and 0.7 Å of both atoms' shortest: Cr–O 1.9 per nm² at 1.95 Å, O–Ta 5.6 per nm² at 2.06–2.13 Å, La–O 5.6 per nm² at 2.40–2.52 Å", "magnetism": ["bulk LaCrO₃ is antiferromagnetic, with 2.7 µB on Cr, which came lowest from 4 collinear starts in VASP's r²SCAN before it was relaxed, by 28 meV for each magnetic atom; longer and non-collinear orders weren't tried, and the real crystal's may differ", "in our DFT code's spheres, which differ from VASP's, its magnetic atoms nearest the interface have 2.3 µB on Cr, against 2.1 to 2.2 µB on Cr at the bare face; inside the slab they have 2.3 µB on Cr", "LaCrO₃'s cells are counted as magnetic ones, and its slab's moments needn't cancel", "LaCrO₃'s edges leave out spin–orbit coupling", "with spins started as in the bulk, the joined cell has −6.0 µB, and its parts −6.0"], "moments_of_the_structures_atoms_bohr_magnetons": [-0.0, -0.0, -0.0, -0.0, 0.0, 0.0, 0.0, 0.0, -0.0, -0.0, 0.0, 0.0, -0.0, -0.0, -0.0, -0.0, -0.0, -0.0, 0.0, 0.0, -0.0, -0.0, -0.0, 0.0, -0.0, -0.0, -0.0, -0.0, -0.0, -0.0, -0.0, -0.0, -0.0, -0.0, -0.0, -0.0, -0.0, 0.0, -0.0, -0.0, 0.01, -0.0, -0.0, 0.0, 0.0, -0.0, 0.0, 0.0, 0.0, 0.0, -0.0, -0.0, -0.0, -0.0, -0.0, -0.0, -0.0, -0.0, 0.0, 0.0, 0.0, 0.0, -0.0, 0.0, -0.0, -0.0, -0.0, -0.0, -0.0, 0.0, 0.0, -0.0, -0.0, -0.0, -0.0, -0.0, 0.0, -0.0, -0.0, 0.0, -0.0, -0.0, 0.0, -0.0, -0.02, -0.02, -0.05, -0.03, -2.1, -2.17, 0.0, -0.01, -0.05, -0.02, -0.01, -0.01, -0.01, 0.03, 2.28, 2.27, 0.0, -0.0, -0.01, 0.0, -0.0, -0.02, -0.0, 0.01, -2.32, -2.31, 0.0, -0.0, -0.0, 0.0, 0.0, -0.0, 0.0, -0.0, 2.33, 2.32, -0.0, 0.0, -0.0, 0.0, 0.0, 0.0, -0.0, -0.0, -2.32, -2.32, -0.0, 0.0, 0.0, 0.0, 0.0, -0.0, 0.0, -0.0, 2.33, 2.32, 0.0, 0.0, -0.0, 0.0, -0.0, -0.0, -0.0, 0.0, -2.3, -2.3, 0.01, -0.0, -0.01, -0.0, 0.0, -0.01, -0.0, 0.0, 2.3, 2.28, 0.01, -0.0, -0.01, -0.0, -0.01, -0.01, -0.01, -0.01, -2.26, -2.27, -0.02, -0.02, -0.0, -0.01], "structure": {"cell_A": [[0.0, 5.511, 0.0], [-9.676, 0.0, 0.0], [0.0, 0.0, 51.84]], "symbols": "O O Ta Ta O O O O O O Ta Ta O O O O Ta Ta O O O O O O Ta Ta O O O O Ta Ta O O O O O O Ta Ta O O O O Ta Ta O O O O O O Ta Ta O O O O Ta Ta O O O O O O Ta Ta O O O O Ta Ta O O O O O O Ta Ta O O O La O O Cr Cr O La O O O O La O Cr Cr O La O O O O La O Cr Cr O La O O O O La O Cr Cr O La O O O O La O Cr Cr O La O O O O La O Cr Cr O La O O O O La O Cr Cr O La O O O O La O Cr Cr O La O O O O La O Cr Cr O O La O", "substrate_atoms": 84, "positions_from_the_learned_potential_A": [[-4.7, 5.14, 6.61], [-0.15, 2.39, 6.61], [-3.76, 3.65, 7.41], [-1.08, 0.89, 7.41], [-2.57, 2.12, 7.42], [-2.28, 4.88, 7.42], [-0.5, 0.99, 9.21], [-4.35, 3.74, 9.21], [-2.14, 2.86, 10.55], [-2.7, 0.11, 10.55], [-1.19, 1.34, 10.94], [-3.64, 4.09, 10.94], [-0.35, 5.05, 11.76], [-4.49, 2.29, 11.76], [-2.07, 1.22, 12.86], [-2.77, 3.98, 12.86], [-1.23, 4.94, 13.68], [-3.61, 2.19, 13.68], [-0.27, 3.41, 14.06], [-4.56, 0.66, 14.06], [-2.88, 2.55, 15.41], [-1.96, 5.3, 15.41], [-4.56, 4.44, 16.75], [-0.27, 1.68, 16.75], [-3.61, 2.91, 17.14], [-1.23, 0.15, 17.14], [-2.77, 1.12, 17.96], [-2.07, 3.88, 17.96], [-4.48, 2.8, 19.06], [-0.36, 0.05, 19.08], [-3.62, 0.98, 19.84], [-1.17, 3.76, 19.91], [-2.69, 4.97, 20.3], [-2.1, 2.21, 20.25], [-0.45, 4.02, 21.67], [-4.28, 1.45, 21.55], [-1.9, 0.45, 23.05], [-2.42, 3.03, 23.5], [-0.99, 4.41, 23.48], [-3.62, 1.42, 23.33], [-9.67, 2.66, 24.62], [-4.26, 5.16, 23.63], [-9.54, 5.14, 6.61], [-4.99, 2.39, 6.61], [-8.6, 3.65, 7.41], [-5.92, 0.89, 7.41], [-7.41, 2.12, 7.42], [-7.12, 4.88, 7.42], [-5.33, 0.99, 9.21], [-9.18, 3.74, 9.21], [-6.98, 2.86, 10.55], [-7.54, 0.11, 10.55], [-6.03, 1.34, 10.94], [-8.48, 4.09, 10.94], [-5.19, 5.05, 11.76], [-9.33, 2.29, 11.76], [-6.91, 1.22, 12.86], [-7.6, 3.98, 12.86], [-6.07, 4.94, 13.68], [-8.44, 2.19, 13.68], [-5.11, 3.41, 14.06], [-9.4, 0.66, 14.06], [-7.72, 2.55, 15.41], [-6.8, 5.3, 15.41], [-9.4, 4.44, 16.75], [-5.11, 1.68, 16.75], [-8.44, 2.91, 17.14], [-6.07, 0.15, 17.14], [-7.6, 1.12, 17.96], [-6.91, 3.88, 17.96], [-9.32, 2.81, 19.06], [-5.18, 0.04, 19.06], [-8.47, 1.01, 19.86], [-6.03, 3.74, 19.87], [-7.58, 4.97, 20.24], [-6.97, 2.2, 20.27], [-5.48, 4.16, 21.6], [-9.16, 1.4, 21.65], [-6.89, 0.58, 23.27], [-7.52, 3.2, 23.35], [-6.05, 4.38, 23.44], [-8.53, 1.55, 23.39], [-5.02, 2.63, 23.92], [-9.15, 5.41, 24.13], [-1.32, 2.77, 44.96], [-3.42, 3.66, 45.09], [-3.2, 0.41, 45.23], [-5.6, 2.62, 45.15], [-6.66, 3.48, 43.98], [-1.87, 1.1, 44.18], [-3.06, 2.1, 43.06], [-5.1, 0.93, 43.14], [-7.86, 4.71, 43.31], [-0.39, 1.02, 43.0], [-5.13, 4.07, 42.97], [-7.25, 2.06, 42.9], [-0.35, 3.54, 42.95], [-2.44, 4.79, 42.89], [-8.36, 0.73, 42.05], [-3.52, 3.55, 41.84], [-4.63, 2.14, 41.02], [-6.75, 3.49, 40.82], [-9.41, 5.01, 40.88], [-1.89, 3.13, 40.8], [-6.78, 0.38, 40.82], [-8.88, 2.25, 40.79], [-1.92, 0.72, 40.79], [-4.08, 4.87, 40.56], [-0.29, 3.52, 39.7], [-5.13, 0.77, 39.7], [-6.09, 2.26, 38.85], [-8.29, 0.8, 38.69], [-1.42, 4.75, 38.63], [-3.47, 1.13, 38.64], [-8.36, 3.89, 38.57], [-0.77, 2.0, 38.54], [-3.59, 3.56, 38.5], [-5.76, 5.02, 38.32], [-1.9, 0.77, 37.48], [-6.74, 3.52, 37.48], [-7.72, 2.02, 36.64], [-0.22, 3.49, 36.46], [-3.04, 5.04, 36.42], [-5.12, 3.15, 36.4], [-0.33, 0.4, 36.33], [-2.39, 2.29, 36.33], [-5.19, 0.73, 36.28], [-7.4, 4.78, 36.11], [-3.52, 3.52, 35.26], [-8.35, 0.77, 35.26], [-9.31, 2.26, 34.41], [-1.84, 0.8, 34.24], [-4.64, 4.75, 34.19], [-6.69, 1.13, 34.2], [-1.91, 3.89, 34.12], [-3.99, 2.0, 34.1], [-6.82, 3.56, 34.06], [-8.98, 5.02, 33.88], [-5.13, 0.77, 33.04], [-0.29, 3.52, 33.04], [-1.27, 2.02, 32.2], [-3.44, 3.49, 32.02], [-6.26, 5.04, 31.98], [-8.34, 3.15, 31.96], [-3.56, 0.4, 31.88], [-5.61, 2.29, 31.89], [-8.41, 0.73, 31.84], [-0.95, 4.78, 31.67], [-6.73, 3.53, 30.83], [-1.92, 0.73, 30.81], [-2.97, 2.12, 29.88], [-5.15, 0.83, 29.74], [-7.82, 4.8, 29.74], [-0.29, 1.09, 29.67], [-5.14, 3.91, 29.74], [-7.31, 2.06, 29.69], [-0.28, 3.53, 29.63], [-2.38, 4.84, 29.52], [-8.34, 0.8, 28.48], [-3.54, 3.53, 28.68], [-4.74, 2.38, 27.55], [-6.83, 3.62, 27.6], [-9.34, 4.9, 27.52], [-1.87, 3.04, 27.49], [-6.62, 0.55, 27.62], [-8.88, 2.31, 27.4], [-1.8, 0.67, 27.42], [-4.02, 5.11, 27.58], [-0.29, 3.47, 26.35], [-5.1, 0.71, 26.48], [-1.49, 4.68, 25.48], [-3.52, 1.21, 25.48], [-3.61, 3.67, 25.57], [-5.9, 4.67, 25.51]], "relaxed_positions_A": [[-4.7, 5.14, 6.61], [-0.15, 2.39, 6.61], [-3.76, 3.65, 7.41], [-1.08, 0.89, 7.41], [-2.57, 2.12, 7.42], [-2.28, 4.88, 7.42], [-0.5, 0.99, 9.21], [-4.35, 3.74, 9.21], [-2.14, 2.86, 10.55], [-2.7, 0.11, 10.55], [-1.19, 1.34, 10.94], [-3.64, 4.09, 10.94], [-0.35, 5.05, 11.76], [-4.49, 2.29, 11.76], [-2.07, 1.22, 12.86], [-2.77, 3.98, 12.86], [-1.23, 4.94, 13.68], [-3.61, 2.19, 13.68], [-0.27, 3.41, 14.06], [-4.56, 0.66, 14.06], [-2.88, 2.55, 15.41], [-1.96, 5.3, 15.41], [-4.56, 4.44, 16.75], [-0.27, 1.68, 16.75], [-3.61, 2.91, 17.14], [-1.23, 0.15, 17.14], [-2.77, 1.12, 17.96], [-2.07, 3.88, 17.96], [-4.48, 2.8, 19.06], [-0.36, 0.06, 19.07], [-3.63, 1.0, 19.86], [-1.17, 3.77, 19.92], [-2.68, 4.98, 20.29], [-2.1, 2.23, 20.25], [-0.44, 4.01, 21.66], [-4.28, 1.43, 21.57], [-1.89, 0.44, 23.02], [-2.42, 3.04, 23.49], [-0.99, 4.4, 23.48], [-3.59, 1.39, 23.36], [-9.68, 2.65, 24.6], [-4.25, 5.15, 23.63], [-9.54, 5.14, 6.61], [-4.99, 2.39, 6.61], [-8.6, 3.65, 7.41], [-5.92, 0.89, 7.41], [-7.41, 2.12, 7.42], [-7.12, 4.88, 7.42], [-5.33, 0.99, 9.21], [-9.18, 3.74, 9.21], [-6.98, 2.86, 10.55], [-7.54, 0.11, 10.55], [-6.03, 1.34, 10.94], [-8.48, 4.09, 10.94], [-5.19, 5.05, 11.76], [-9.33, 2.29, 11.76], [-6.91, 1.22, 12.86], [-7.6, 3.98, 12.86], [-6.07, 4.94, 13.68], [-8.44, 2.19, 13.68], [-5.11, 3.41, 14.06], [-9.4, 0.66, 14.06], [-7.72, 2.55, 15.41], [-6.8, 5.3, 15.41], [-9.4, 4.44, 16.75], [-5.11, 1.68, 16.75], [-8.44, 2.91, 17.14], [-6.07, 0.15, 17.14], [-7.6, 1.12, 17.96], [-6.91, 3.88, 17.96], [-9.32, 2.81, 19.06], [-5.19, 0.05, 19.07], [-8.47, 1.01, 19.85], [-6.03, 3.75, 19.88], [-7.57, 4.98, 20.23], [-6.98, 2.22, 20.27], [-5.48, 4.14, 21.61], [-9.18, 1.37, 21.64], [-6.88, 0.56, 23.28], [-7.54, 3.18, 23.35], [-6.04, 4.34, 23.46], [-8.53, 1.52, 23.37], [-5.03, 2.6, 23.95], [-9.14, 5.4, 24.15], [-1.32, 2.8, 44.94], [-3.43, 3.69, 45.07], [-3.2, 0.44, 45.21], [-5.61, 2.65, 45.12], [-6.66, 3.51, 43.95], [-1.87, 1.13, 44.15], [-3.07, 2.13, 43.03], [-5.1, 0.96, 43.12], [-7.86, 4.74, 43.28], [-0.39, 1.05, 42.97], [-5.13, 4.1, 42.94], [-7.25, 2.09, 42.87], [-0.35, 3.57, 42.92], [-2.44, 4.82, 42.87], [-8.36, 0.76, 42.03], [-3.52, 3.58, 41.82], [-4.63, 2.17, 40.99], [-6.75, 3.52, 40.79], [-9.41, 5.04, 40.85], [-1.89, 3.16, 40.77], [-6.78, 0.41, 40.79], [-8.89, 2.28, 40.76], [-1.92, 0.75, 40.76], [-4.08, 4.9, 40.53], [-0.29, 3.55, 39.68], [-5.13, 0.8, 39.68], [-6.09, 2.29, 38.83], [-8.29, 0.83, 38.66], [-1.42, 4.78, 38.6], [-3.47, 1.16, 38.61], [-8.37, 3.92, 38.54], [-0.77, 2.04, 38.52], [-3.59, 3.59, 38.48], [-5.76, 5.05, 38.3], [-1.9, 0.8, 37.46], [-6.74, 3.55, 37.46], [-7.72, 2.05, 36.61], [-0.22, 3.52, 36.44], [-3.04, 5.07, 36.39], [-5.12, 3.18, 36.37], [-0.34, 0.43, 36.3], [-2.39, 2.32, 36.3], [-5.19, 0.76, 36.25], [-7.4, 4.81, 36.08], [-3.52, 3.55, 35.23], [-8.35, 0.8, 35.23], [-9.31, 2.29, 34.38], [-1.84, 0.83, 34.22], [-4.64, 4.78, 34.16], [-6.7, 1.16, 34.17], [-1.91, 3.92, 34.1], [-3.99, 2.04, 34.07], [-6.82, 3.59, 34.03], [-8.98, 5.05, 33.85], [-5.13, 0.8, 33.01], [-0.29, 3.55, 33.01], [-1.27, 2.05, 32.17], [-3.44, 3.52, 31.99], [-6.26, 5.07, 31.95], [-8.34, 3.18, 31.93], [-3.56, 0.43, 31.86], [-5.61, 2.32, 31.86], [-8.42, 0.76, 31.81], [-0.95, 4.81, 31.64], [-6.74, 3.55, 30.81], [-1.92, 0.75, 30.79], [-2.97, 2.16, 29.85], [-5.13, 0.86, 29.73], [-7.84, 4.8, 29.73], [-0.3, 1.12, 29.68], [-5.14, 3.93, 29.71], [-7.31, 2.05, 29.68], [-0.32, 3.54, 29.63], [-2.43, 4.89, 29.51], [-8.35, 0.8, 28.53], [-3.55, 3.58, 28.64], [-4.74, 2.38, 27.53], [-6.86, 3.64, 27.6], [-9.39, 4.9, 27.55], [-1.86, 3.12, 27.5], [-6.65, 0.53, 27.61], [-8.9, 2.29, 27.41], [-1.79, 0.71, 27.39], [-4.05, 5.18, 27.56], [-0.31, 3.49, 26.34], [-5.13, 0.75, 26.46], [-1.51, 4.7, 25.45], [-3.44, 1.23, 25.47], [-3.62, 3.67, 25.57], [-5.9, 4.64, 25.52]], "largest_force_eV_per_A": 0.048}, "notes_on_the_results": {"warnings": ["Alone, the slab of LaCrO₃ has states deep in its gap, as a face that isn't fully reconstructed does. Its bare levels, the dipole and the work may therefore be far from a real surface's, and so may the line-up where the crystals hardly bond."]}, "run_times": ["structure search with the learned potential PET-MAD and D3 (174 atoms): 643 s on 16 vCPUs (AMD EPYC).", "r²SCAN+rVV10 potentials and edges of a bulk crystal in our DFT code, 2 runs (14 to 20 atoms): 9 to 41 s each on 16 vCPUs (Intel Xeon).", "HSE06 band edges of a bulk crystal in our DFT code, 2 runs (14 to 20 atoms): 10 to 23 s each on 16 vCPUs (AMD EPYC).", "r²SCAN+rVV10 relaxation of a slab in our DFT code, 8 runs (84 to 174 atoms): 83 to 3,930 s each on 16 vCPUs (AMD EPYC, Intel Xeon).", "r²SCAN+rVV10 single point of a slab in our DFT code, 7 runs (84 to 174 atoms): 64 to 572 s each on 16 vCPUs (AMD EPYC, Intel Xeon)."]}